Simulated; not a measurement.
{"film": "amorphous In–Ga–Zn oxide (In:Ga:Zn = 5:1:3)", "defect": "an added H₂ molecule", "series": "H₂ molecules in amorphous In–Ga–Zn oxide (In:Ga:Zn = 5:1:3), from site to site", "method": "Plane-wave PAW DFT in our DFT code, at the one k-point (¼, ¼, ¼) and at the film's own fixed lattice. r²SCAN found the structures, with the middle of a smooth cutoff at 330 eV in the searches and then at 540 eV. HSE06, DD-PBE0 and HISS are single points at those structures, at 510 eV. DD-PBE0 has 1/ε∞ = 0.255 of exact exchange, by the film's calculated ε∞, and HISS is a double range-separated hybrid. An even number of electrons was relaxed without spin, and then tested for a lower magnetic state in r²SCAN, but in the hybrids only at saddles with a narrow gap. \"HSE06, relaxed\" is no single point, but has each structure converged again in HSE06. At each charge DFT relaxed starting structures about the site, and for a full shell that stayed there a learned potential proposed more. The lowest form at the site was taken, which needn't be the lowest in the cell. Where hops were searched, it then settled, step by step, into any lower minimum that it reaches with its electrons kept, either over less than 0.2 eV or, if that minimum is no hop away, by a way no higher than its lowest hop. Values are for the settled form unless they say otherwise. Only intact H₂ was searched, and a split pair may lie lower. Its turning is treated as a harmonic vibration, which is crude in a wide void. A hop moves an O or H by over 1.5 Å to another site, or changes what an H is bonded to. It keeps any trapped electrons at every minimum and saddle on its way, and in r²SCAN has a barrier back of at least 0.15 eV. Its barrier is r²SCAN's highest saddle over the start, with no zero-point energy or correction for images. Where it has several, those within 0.1 eV of that one were tested too, and some lower ones, as where its prefactor is large. Its rate adds the waiting time over any of them that lengthens the wait by a quarter or more in some method. An untested one may still be the slowest. A rate is along that one way, and counts no time in any minimum but the start. A hop's end may fall further. A single hop may be undone, so these aren't the activation energies of diffusion. Climbing-image nudged elastic bands (NEBs) ran towards the likeliest neighbouring minima. A saddle was sought at each hump, and any that converged was relaxed down both sides, until saddles, or NEBs with no hump, joined the two ends, or a few rounds had run. The lowest hops found are given, with each sort of end in turn. Rates are from harmonic transition-state theory with quantum modes and no thermal expansion, times Skodje and Truhlar's tunnelling factor for a parabolic barrier. A prefactor is one saddle's rate divided by exp(−barrier/kT), so it includes the zero-point energy, which the barrier leaves out. Every method's rate has r²SCAN's prefactor, in which any other mode within 15 cm⁻¹ of zero counts as 15. The modes are the whole cell's, at the lower cutoff. Structures and charges are r²SCAN's. In, Ga and Zn count as bonded to O within 2.65, 2.35 and 2.5 Å, and to H within 2.45, 2.2 and 2.25. A bond to O is broken or made if it passes that by 0.15 Å on both sides. Coordinates are in Å from the O, the vacant site, the H or the middle of two H.", "film's_making": "The film is modelled by 6 cubic, periodic and stoichiometric cells of 168 atoms, with no surface and no hydrogen of their own. A learned potential cooled each from a melt, at 10 K/ps from 1,900 to 700 K, at no pressure. 2 more of this film's cells were dropped for beginning to crystallise. r²SCAN relaxed the cells to zero pressure, though a cube keeps a shear stress of about 1 GPa, and aged them: it put a vacancy (neutral, and +2) or a proton at each O, or a hydride beside each metal atom, relaxed, undid that and relaxed again, and kept any form that was over 0.04 eV lower with no O–O or metal–metal bond. A wider search can still find lower ones. A sputtered or ALD film isn't made so, and its structure may differ.", "known_errors": "At 34 sites r²SCAN's search was repeated with twice the effort and another seed. Of their 50 lowest barriers, 37 stayed within 0.05 eV. The rest moved by a median of 24%, and three several-fold, mostly as the defect began in another form. At the full cutoff and with opposite finite differences, 12 hops' r²SCAN prefactors moved by 0.08 of a decade (root mean square; 20%), but the harmonic approximation itself wasn't tested. Converged again in cells eight times as large, in r²SCAN at the lower cutoff, 61 barriers moved by 0.10 eV (root mean square; 12% of their mean), and most where the defect rearranges the film widely. Nine more had saddles whose filled level lay over r²SCAN's conduction edge or within 0.3 eV of it, and at least four of those ionised. Even with their electrons kept at the defect, the nine fell by 25% on average (17% in HSE06 at those structures), and two by over 75%. At the same structures, 31 r²SCAN barriers differed in VASP by 0.05 eV (root mean square; 6%). Against the RPA at the same structures, 36 barriers of defects with H were on average 12% lower in r²SCAN, and 7 to 8% in HSE06 and DD-PBE0, while HISS's scattered by 12%. For 24 of bare vacancies, the root mean square difference was 5% in HSE06 and DD-PBE0, 10% in r²SCAN and 14% in HISS.", "lab_check": "We found no measured barrier or rate that is known to be this defect's, so these values are unchecked. Models of films' anneals and transistors' drift that were built on like calculations have missed their tests against measurements.", "cell": {"atoms": "In40 Ga8 Zn24 O96", "side_Å": 12.89, "film's_density_g/cm³": 6.31}, "site": "cell 6, site 152, an O that was chosen beside its cell's widest void", "charges": [{"charge": "0", "start": {"hydrogen_is": "one H on metal and a hydroxyl", "hydrogen": [{"nearest_O_Å": 0.985, "next_O_Å": 2.3, "between_those_O_Å": 2.8, "nearest_O's_metals": "In at 2.19 Å (6 O), In at 2.32 Å (5 O), In at 2.41 Å (6 O)", "other_H_Å": 1.587, "Bader_charge_e": 0.57}, {"nearest_O_Å": 2.479, "its_metals": "Zn at 1.73 Å (5 O), Zn at 2.03 Å (4 O)", "other_H_Å": 1.587, "Bader_charge_e": -0.49}]}, "search": "66 relaxations at neighbouring places, 57 NEBs and 58 saddles", "ionising": "It can give electrons to the conduction band, as it becomes two hydroxyls. In r²SCAN the lowest such way found has its top 1.26 eV over the start. That is only an upper bound, and has no rate, since the band lies well over its true edge at this k-point.", "hops": [{"hop": "from one H on metal and a hydroxyl to H₂", "saddles_on_the_way": 1, "H_moves_Å": [0.92, 0.66], "film's_change": {"furthest_move": "O by 0.29 Å"}, "saddle": {"its_unstable_mode_moves_most": "H", "hydrogen": [{"nearest_O_Å": 1.377, "next_O_Å": 2.56, "between_those_O_Å": 2.87, "nearest_O's_metals": "In at 2.14 Å (6 O), In at 2.21 Å (5 O), In at 2.36 Å (6 O)", "other_H_Å": 0.908, "Bader_charge_e": 0.32}, {"nearest_O_Å": 2.279, "its_metals": "Zn at 1.91 Å (5 O)", "other_H_Å": 0.908, "Bader_charge_e": -0.37}], "imaginary_wavenumber_cm⁻¹": 632}, "end": {"hydrogen_is": "H₂", "hydrogen": [{"nearest_O_Å": 2.185, "other_H_Å": 0.754, "Bader_charge_e": 0.04}, {"nearest_O_Å": 2.433, "other_H_Å": 0.754, "Bader_charge_e": -0.07}]}, "end_over_the_start_eV": {"r²SCAN": 0.2, "HSE06": 0.29, "DD-PBE0": 0.29, "HISS": 0.3, "HSE06, relaxed": 0.3}, "barrier_eV": {"r²SCAN": 0.39, "HSE06": 0.48, "DD-PBE0": 0.49, "HISS": 0.53, "HSE06, relaxed": 0.49}, "barrier's_range_across_methods": {"eV": 0.14, "percent_of_their_mean": 29}, "repeats": [{"method": "Exact exchange with RPA correlation in our DFT code, on r²SCAN's orbitals, with a screening cutoff of 200 eV and at the same k-point and structures. The program warns of so coarse a mesh, but in one InGaZnO₄ cell a 2×2×2 one moved a level and two barriers by under 0.01 eV (about 1% of a barrier).", "barrier_eV": 0.39}], "zero-point_change_eV": -0.1, "rates": {"100 °C": {"prefactor_THz": 29.0, "log10_of_the_rate_per_second": {"r²SCAN": 8.2, "HSE06": 7.0, "DD-PBE0": 6.9, "HISS": 6.3, "HSE06, relaxed": 6.8}, "range_in_decades": 1.9, "H's_rate_over_D's": 2.8}, "250 °C": {"prefactor_THz": 12.0, "log10_of_the_rate_per_second": {"r²SCAN": 9.3, "HSE06": 8.5, "DD-PBE0": 8.4, "HISS": 8.0, "HSE06, relaxed": 8.3}, "range_in_decades": 1.3, "H's_rate_over_D's": 2.1}, "400 °C": {"prefactor_THz": 7.8, "log10_of_the_rate_per_second": {"r²SCAN": 10.0, "HSE06": 9.3, "DD-PBE0": 9.3, "HISS": 8.9, "HSE06, relaxed": 9.2}, "range_in_decades": 1.0, "H's_rate_over_D's": 1.8}}}, {"hop": "the proton moves to another O", "saddles_on_the_way": 2, "places_move,_whichever_atoms_take_them,_by_Å": {"the hydroxyl's O": 2.71, "the proton": 1.73, "the hydride": 1.0}, "film's_change": {"furthest_move": "O by 1.09 Å", "move_over_0.5_Å": "2 O", "bonds_broken": "1 In–O and 1 Zn–O", "bonds_made": "1 Ga–O"}, "saddle": {"its_unstable_mode_moves_most": "H", "hydrogen": [{"nearest_O_Å": 1.178, "next_O_Å": 1.3, "between_those_O_Å": 2.43, "nearest_O's_metals": "Zn at 1.94 Å (5 O), In at 2.10 Å (6 O), In at 2.28 Å (5 O)", "other_H_Å": 2.379, "Bader_charge_e": 0.6}, {"nearest_O_Å": 2.585, "its_metals": "Zn at 1.64 Å (4 O), In at 1.98 Å (5 O)", "other_H_Å": 2.379, "Bader_charge_e": -0.45}], "atoms_within_3.5_Å_of_the_moving_H_xyz": "H 0.00 0.00 0.00; O 0.52 0.55 -0.90; O -0.89 -0.17 0.94; In 0.05 2.16 0.36; Zn -0.26 -0.56 -2.29; H 1.43 -1.85 -0.43; O 1.82 1.48 1.43; In -2.28 -1.56 0.08; O -2.47 -0.28 -1.55; O 0.89 -2.01 2.19; In -0.85 -0.82 2.96; Zn 0.77 -3.12 0.38; In 2.27 -0.32 2.36; In 2.40 0.87 -2.16; O -1.56 2.86 -1.00; O -1.08 2.56 2.01", "imaginary_wavenumber_cm⁻¹": 1006}, "end": {"hydrogen_is": "one H on metal and a hydroxyl", "hydrogen": [{"nearest_O_Å": 0.975, "next_O_Å": 2.3, "between_those_O_Å": 2.76, "nearest_O's_metals": "Zn at 1.98 Å (5 O), In at 2.14 Å (6 O), In at 2.26 Å (5 O)", "other_H_Å": 1.888, "Bader_charge_e": 0.58}, {"nearest_O_Å": 2.587, "its_metals": "Zn at 1.68 Å (4 O), In at 2.04 Å (5 O)", "other_H_Å": 1.888, "Bader_charge_e": -0.48}]}, "end_over_the_start_eV": {"r²SCAN": 0.57, "HSE06": 0.51, "DD-PBE0": 0.51, "HISS": 0.47, "HSE06, relaxed": 0.52}, "barrier's_range_across_methods": {"eV": 0.1, "percent_of_their_mean": 9}, "zero-point_change_eV": -0.05, "rates": {"100 °C": {"prefactor_THz": 7.3, "log10_of_the_rate_per_second": {"r²SCAN": -1.9, "HSE06": -1.0, "DD-PBE0": -1.1, "HISS": -0.6, "HSE06, relaxed": -1.2}, "range_in_decades": 1.3, "H's_rate_over_D's": 4.0}, "250 °C": {"prefactor_THz": 2.9, "log10_of_the_rate_per_second": {"r²SCAN": 2.0, "HSE06": 2.6, "DD-PBE0": 2.5, "HISS": 2.9, "HSE06, relaxed": 2.4}, "range_in_decades": 0.9, "H's_rate_over_D's": 2.6}, "400 °C": {"prefactor_THz": 1.8, "log10_of_the_rate_per_second": {"r²SCAN": 4.1, "HSE06": 4.6, "DD-PBE0": 4.5, "HISS": 4.8, "HSE06, relaxed": 4.5}, "range_in_decades": 0.7, "H's_rate_over_D's": 2.2}}}]}], "note_on_the_runs": "A run of rough relaxations has up to four, with the time of all and the steps of the longest.", "run_times": ["rough r²SCAN relaxations of a search, in our DFT code, 18 runs (170 atoms): 94 to 695 s each on 8 vCPUs (AMD EPYC, Intel Xeon).", "rough r²SCAN bands, with their saddles and descents, in our DFT code, 57 runs (170 atoms): 134 to 3,037 s each on 8 vCPUs (AMD EPYC, Intel Xeon).", "r²SCAN saddle search and single point, in our DFT code, 3 runs (170 atoms): 341 to 620 s each on 8 vCPUs (AMD EPYC).", "single points in HSE06, DD-PBE0, HISS, with the search for lower states, in our DFT code, 4 runs (170 atoms): 37 to 38 s each on one H200.", "HSE06 saddle search and single point, in our DFT code, 2 runs (170 atoms): 26 to 29 s each on one H200.", "r²SCAN relaxation and single point, in our DFT code, 2 runs (170 atoms): 236 to 265 s each on 8 vCPUs (AMD EPYC).", "HSE06 relaxation and single point, in our DFT code, 2 runs (170 atoms): 23 s each on one H200.", "the whole cell's rough r²SCAN force constants, by finite differences, in our DFT code, 3 runs (170 atoms): 174 to 197 s each on one H200.", "single point with r²SCAN, then the RPA, in our DFT code, 2 runs (170 atoms): 86 s each on one H200."]}